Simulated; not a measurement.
{"film": "amorphous In–Zn oxide (In:Zn = 2:1)", "defect": "one H in an oxygen vacancy", "series": "Single H atoms in oxygen vacancies in amorphous In–Zn oxide (In:Zn = 2:1), from site to site", "method": "Plane-wave PAW DFT in our DFT code, at the one k-point (¼, ¼, ¼) and at the film's own fixed lattice. r²SCAN found the structures, with the middle of a smooth cutoff at 330 eV in the searches and then at 540 eV. HSE06, DD-PBE0 and HISS are single points at those structures, at 510 eV. DD-PBE0 has 1/ε∞ = 0.246 of exact exchange, by the film's calculated ε∞, and HISS is a double range-separated hybrid. An even number of electrons was relaxed without spin, and then tested for a lower magnetic state in r²SCAN, but in the hybrids only at saddles with a narrow gap. \"HSE06, relaxed\" is no single point, but has each structure converged again in HSE06. At each charge DFT relaxed starting structures about the site, and for a full shell that stayed there a learned potential proposed more. The lowest form at the site was taken, which needn't be the lowest in the cell. Where hops were searched, it then settled, step by step, into any lower minimum that it reaches with its electrons kept, either over less than 0.2 eV or, if that minimum is no hop away, by a way no higher than its lowest hop. Values are for the settled form unless they say otherwise. Only forms with the H on metal were searched, and a hydroxyl beside trapped electrons may lie lower. Further electrons count as the defect's if a metal within 4.2 Å of the H has a good share of them, so their trap may be a new bond beside it. Some starts at −1 moved metals or an O by 1 to 3 Å to make room for one, and how fast such a form arises is unknown. The learned potential followed up only the first round of those starts, and only where that gave a new or lower form. A hop moves an O or H by over 1.5 Å to another site, or changes what an H is bonded to. It keeps any trapped electrons at every minimum and saddle on its way, and in r²SCAN has a barrier back of at least 0.15 eV. Its barrier is r²SCAN's highest saddle over the start, with no zero-point energy or correction for images. Where it has several, those within 0.1 eV of that one were tested too, and some lower ones, as where its prefactor is large. Its rate adds the waiting time over any of them that lengthens the wait by a quarter or more in some method. An untested one may still be the slowest. A rate is along that one way, and counts no time in any minimum but the start. A hop's end may fall further. A single hop may be undone, so these aren't the activation energies of diffusion. Climbing-image nudged elastic bands (NEBs) ran towards the likeliest neighbouring minima. A saddle was sought at each hump, and any that converged was relaxed down both sides, until saddles, or NEBs with no hump, joined the two ends, or a few rounds had run. The lowest hops found are given, with each sort of end in turn. Rates are from harmonic transition-state theory with quantum modes and no thermal expansion, times Skodje and Truhlar's tunnelling factor for a parabolic barrier. A prefactor is one saddle's rate divided by exp(−barrier/kT), so it includes the zero-point energy, which the barrier leaves out. Every method's rate has r²SCAN's prefactor, in which any other mode within 15 cm⁻¹ of zero counts as 15. The modes are the whole cell's, at the lower cutoff. Structures and charges are r²SCAN's. In, Ga and Zn count as bonded to O within 2.65, 2.35 and 2.5 Å, and to H within 2.45, 2.2 and 2.25. A bond to O is broken or made if it passes that by 0.15 Å on both sides. Coordinates are in Å from the O, the vacant site, the H or the middle of two H.", "film's_making": "The film is modelled by 8 cubic, periodic and stoichiometric cells of 168 atoms, with no surface and no hydrogen of their own. A learned potential cooled each from a melt, at 30 K/ps from 1,900 to 700 K, at no pressure. Most compositions were cooled more slowly, but those like this one then tend to crystallise. r²SCAN relaxed the cells to zero pressure, though a cube keeps a shear stress of about 1 GPa, and aged them: it put a vacancy (neutral, and +2) or a proton at each O, or a hydride beside each metal atom, relaxed, undid that and relaxed again, and kept any form that was over 0.04 eV lower with no O–O or metal–metal bond. A wider search can still find lower ones. A sputtered or ALD film isn't made so, and its structure may differ.", "known_errors": "At 34 sites r²SCAN's search was repeated with twice the effort and another seed. Of their 50 lowest barriers, 37 stayed within 0.05 eV. The rest moved by a median of 24%, and three several-fold, mostly as the defect began in another form. At the full cutoff and with opposite finite differences, 12 hops' r²SCAN prefactors moved by 0.08 of a decade (root mean square; 20%), but the harmonic approximation itself wasn't tested. Converged again in cells eight times as large, in r²SCAN at the lower cutoff, 61 barriers moved by 0.10 eV (root mean square; 12% of their mean), and most where the defect rearranges the film widely. Nine more had saddles whose filled level lay over r²SCAN's conduction edge or within 0.3 eV of it, and at least four of those ionised. Even with their electrons kept at the defect, the nine fell by 25% on average (17% in HSE06 at those structures), and two by over 75%. At the same structures, 31 r²SCAN barriers differed in VASP by 0.05 eV (root mean square; 6%). Against the RPA at the same structures, 36 barriers of defects with H were on average 12% lower in r²SCAN, and 7 to 8% in HSE06 and DD-PBE0, while HISS's scattered by 12%. For 24 of bare vacancies, the root mean square difference was 5% in HSE06 and DD-PBE0, 10% in r²SCAN and 14% in HISS.", "lab_check": "We found no measured barrier or rate that is known to be this defect's, so these values are unchecked. Models of films' anneals and transistors' drift that were built on like calculations have missed their tests against measurements.", "cell": {"atoms": "In48 Zn24 O96", "side_Å": 13.01, "film's_density_g/cm³": 6.48}, "site": "cell 7, site 147 (In3Zn), an O that was chosen at random, apart from its cell's others", "charges": [{"charge": "+1", "start": {"vacant_O_site_in_the_perfect_film": {"its_metals_(and_how_many_O_each_has)": "In at 2.11 Å (5 O), In at 2.14 Å (5 O), In at 2.16 Å (6 O), Zn at 2.39 Å (5 O)", "Bader_charge_e": -1.3, "electron's_potential_energy_over_the_mean_at_O_eV": 0.65}, "hydrogen_is": "H on metal", "hydrogen": [{"nearest_O_Å": 2.603, "its_metals": "In at 1.98 Å (5 O), In at 2.13 Å (5 O)", "Bader_charge_e": -0.5}]}, "search": "52 relaxations at neighbouring places, 21 NEBs and 28 saddles", "ionising": "It can give electrons to the conduction band, as it becomes a hydroxyl. In r²SCAN the lowest such way found has its top 1.10 eV over the start. That is only an upper bound, and has no rate, since the band lies well over its true edge at this k-point.", "hops": [{"hop": "H moves among the metals", "saddles_on_the_way": 1, "H_moves_Å": [2.49], "film's_change": {"furthest_move": "O by 1.43 Å", "move_over_0.5_Å": "2 O and 1 Zn", "bonds_broken": "1 In–O and 1 Zn–O", "bonds_made": "2 Zn–O"}, "saddle": {"its_unstable_mode_moves_most": "H", "hydrogen": [{"nearest_O_Å": 2.283, "its_metals": "In at 1.80 Å (4 O)", "Bader_charge_e": -0.39}], "atoms_within_3.5_Å_of_the_moving_H_xyz": "H 0.00 0.00 0.00; In -0.10 -1.57 0.88; O 1.63 1.57 0.27; Zn 0.63 1.32 1.82; In -0.71 -0.57 -2.31; O -1.09 -2.06 -0.94; O 0.20 1.43 -2.24; O 0.60 -0.49 2.67; O -2.10 -1.36 1.60; In -2.71 0.84 1.20; O -1.26 1.48 2.50; O 1.32 -1.04 -2.94; In 2.56 -1.78 -1.49; O -2.46 2.44 -0.13", "imaginary_wavenumber_cm⁻¹": 221}, "end": {"hydrogen_is": "H on metal", "hydrogen": [{"nearest_O_Å": 2.501, "its_metals": "In at 1.83 Å (4 O), In at 1.92 Å (4 O)", "Bader_charge_e": -0.42}]}, "end_over_the_start_eV": {"r²SCAN": 0.18, "HSE06": 0.16, "DD-PBE0": 0.16, "HISS": 0.23, "HSE06, relaxed": 0.15}, "barrier_eV": {"r²SCAN": 0.72, "HSE06": 0.7, "DD-PBE0": 0.7, "HISS": 0.81, "HSE06, relaxed": 0.69}, "barrier's_range_across_methods": {"eV": 0.12, "percent_of_their_mean": 16}, "zero-point_change_eV": -0.03, "rates": {"100 °C": {"prefactor_THz": 22.0, "log10_of_the_rate_per_second": {"r²SCAN": 3.7, "HSE06": 3.9, "DD-PBE0": 3.9, "HISS": 2.4, "HSE06, relaxed": 4.0}, "range_in_decades": 1.6, "H's_rate_over_D's": 1.2}, "250 °C": {"prefactor_THz": 21.0, "log10_of_the_rate_per_second": {"r²SCAN": 6.4, "HSE06": 6.6, "DD-PBE0": 6.6, "HISS": 5.5, "HSE06, relaxed": 6.6}, "range_in_decades": 1.1, "H's_rate_over_D's": 1.2}, "400 °C": {"prefactor_THz": 21.0, "log10_of_the_rate_per_second": {"r²SCAN": 8.0, "HSE06": 8.1, "DD-PBE0": 8.1, "HISS": 7.2, "HSE06, relaxed": 8.1}, "range_in_decades": 0.9, "H's_rate_over_D's": 1.2}}}, {"hop": "H moves among the metals", "saddles_on_the_way": 1, "H_moves_Å": [2.61], "film's_change": {"furthest_move": "O by 0.83 Å", "move_over_0.5_Å": "2 O", "bonds_broken": "1 In–O", "bonds_made": "1 Zn–O"}, "saddle": {"its_unstable_mode_moves_most": "H", "hydrogen": [{"nearest_O_Å": 2.493, "its_metals": "In at 1.92 Å (5 O), In at 2.40 Å (5 O)", "Bader_charge_e": -0.48}], "atoms_within_3.5_Å_of_the_moving_H_xyz": "H 0.00 0.00 0.00; In 1.34 0.46 -1.29; In -1.71 -1.06 1.31; O -2.11 1.01 0.87; O 2.30 -0.99 -0.02; O -0.34 1.68 -1.83; O 0.06 -0.33 2.49; In -2.40 0.90 -1.21; O -0.87 -2.70 0.42; In -0.66 1.87 2.11; O 0.83 -1.25 -2.54; In 2.06 -0.76 1.98; In 0.73 -2.70 -1.01; O -3.21 -1.30 -0.21; O -1.97 -0.23 -2.87", "imaginary_wavenumber_cm⁻¹": 214}, "end": {"hydrogen_is": "H on metal", "hydrogen": [{"nearest_O_Å": 2.536, "its_metals": "In at 1.93 Å (5 O), In at 2.23 Å (5 O)", "Bader_charge_e": -0.49}]}, "end_over_the_start_eV": {"r²SCAN": 0.63, "HSE06": 0.6, "DD-PBE0": 0.6, "HISS": 0.63, "HSE06, relaxed": 0.59}, "barrier_eV": {"r²SCAN": 0.79, "HSE06": 0.75, "DD-PBE0": 0.76, "HISS": 0.79, "HSE06, relaxed": 0.75}, "barrier's_range_across_methods": {"eV": 0.04, "percent_of_their_mean": 6}, "zero-point_change_eV": 0.0, "rates": {"100 °C": {"prefactor_THz": 3.6, "log10_of_the_rate_per_second": {"r²SCAN": 1.9, "HSE06": 2.4, "DD-PBE0": 2.3, "HISS": 1.9, "HSE06, relaxed": 2.4}, "range_in_decades": 0.6, "H's_rate_over_D's": 1.2}, "250 °C": {"prefactor_THz": 3.8, "log10_of_the_rate_per_second": {"r²SCAN": 4.9, "HSE06": 5.3, "DD-PBE0": 5.3, "HISS": 5.0, "HSE06, relaxed": 5.4}, "range_in_decades": 0.4, "H's_rate_over_D's": 1.2}, "400 °C": {"prefactor_THz": 3.9, "log10_of_the_rate_per_second": {"r²SCAN": 6.7, "HSE06": 7.0, "DD-PBE0": 6.9, "HISS": 6.7, "HSE06, relaxed": 7.0}, "range_in_decades": 0.3, "H's_rate_over_D's": 1.2}}}, {"hop": "H moves among the metals", "saddles_on_the_way": 4, "H_moves_Å": [3.68], "film's_change": {"furthest_move": "O by 1.05 Å", "move_over_0.5_Å": "4 O, 2 In and 2 Zn", "bonds_broken": "5 In–O and 3 Zn–O", "bonds_made": "2 In–O and 2 Zn–O"}, "saddle": {"its_unstable_mode_moves_most": "H", "hydrogen": [{"nearest_O_Å": 2.54, "its_metals": "Zn at 1.83 Å (3 O), In at 2.19 Å (4 O)", "Bader_charge_e": -0.45}], "atoms_within_3.5_Å_of_the_moving_H_xyz": "H 0.00 0.00 0.00; Zn 1.10 -1.36 0.55; In -1.64 1.37 -0.49; O -1.15 -1.51 1.68; In -0.20 0.22 2.53; O 1.84 -0.06 1.85; O 0.29 0.99 -2.45; O -2.17 -0.36 -1.54; O -1.40 1.72 1.66; Zn 2.30 1.49 0.53; In -2.21 -1.75 -0.04; O 2.24 -1.58 -0.94; O 1.03 2.97 0.27; In 2.16 -0.02 -2.37", "imaginary_wavenumber_cm⁻¹": 158}, "end": {"hydrogen_is": "H on metal", "hydrogen": [{"nearest_O_Å": 2.568, "its_metals": "In at 1.80 Å (4 O)", "Bader_charge_e": -0.39}]}, "end_over_the_start_eV": {"r²SCAN": 0.85, "HSE06": 0.79, "DD-PBE0": 0.8, "HISS": 0.87, "HSE06, relaxed": 0.78}, "barrier_eV": {"r²SCAN": 1.22, "HSE06": 1.25, "DD-PBE0": 1.25, "HISS": 1.44, "HSE06, relaxed": 1.23}, "barrier's_range_across_methods": {"eV": 0.22, "percent_of_their_mean": 18}, "zero-point_change_eV": -0.02, "rates": {"100 °C": {"prefactor_THz": 12.0, "log10_of_the_rate_per_second": {"r²SCAN": -3.4, "HSE06": -3.7, "DD-PBE0": -3.8, "HISS": -6.4, "HSE06, relaxed": -3.5}, "range_in_decades": 3.0, "H's_rate_over_D's": 1.2}, "250 °C": {"prefactor_THz": 11.0, "log10_of_the_rate_per_second": {"r²SCAN": 1.3, "HSE06": 1.0, "DD-PBE0": 1.0, "HISS": -0.9, "HSE06, relaxed": 1.2}, "range_in_decades": 2.2, "H's_rate_over_D's": 1.1}, "400 °C": {"prefactor_THz": 11.0, "log10_of_the_rate_per_second": {"r²SCAN": 3.9, "HSE06": 3.7, "DD-PBE0": 3.7, "HISS": 2.2, "HSE06, relaxed": 3.8}, "range_in_decades": 1.7, "H's_rate_over_D's": 1.1}}}]}], "note_on_the_runs": "A run of rough relaxations has up to four, with the time of all and the steps of the longest.", "run_times": ["rough r²SCAN relaxations of a search, in our DFT code, 18 runs (168 atoms): 234 to 502 s each on 8 vCPUs (AMD EPYC).", "rough r²SCAN bands, with their saddles and descents, in our DFT code, 21 runs (168 atoms): 102 to 1,954 s each on 8 vCPUs (AMD EPYC, Intel Xeon).", "r²SCAN saddle search and single point, in our DFT code, 4 runs (168 atoms): 317 to 375 s each on 8 vCPUs (AMD EPYC).", "single points in HSE06, DD-PBE0, HISS, with the search for lower states, in our DFT code, 3 runs (168 atoms): 38 to 46 s each on one H100.", "HSE06 saddle search and single point, in our DFT code, 3 runs (168 atoms): 27 to 41 s each on one H200.", "r²SCAN relaxation and single point, in our DFT code, 3 runs (168 atoms): 239 to 293 s each on 8 vCPUs (AMD EPYC).", "HSE06 relaxation and single point, in our DFT code, 2 runs (168 atoms): 22 to 26 s each on one H100.", "the whole cell's rough r²SCAN force constants, by finite differences, in our DFT code, 3 runs (168 atoms): 158 to 180 s each on one H200.", "single points in HSE06, DD-PBE0, HISS, with the search for lower states, in our DFT code, 3 runs (168 atoms): 37 to 42 s each on one H200.", "HSE06 relaxation and single point, in our DFT code (168 atoms): 29 s on one H200.", "the whole cell's rough r²SCAN force constants, by finite differences, in our DFT code (168 atoms): 203 s on one H100."]}